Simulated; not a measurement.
{"formula": "Fr3TeF8", "space_group": "I-42m", "property": "Bader charges", "method": {"name": "r²SCAN, with Bader's analysis of the density", "program": "our DFT code", "known_error": "In our tests on over 100 crystals, our DFT code's and VASP's mean charges of an element differed by 0.01 e in the median, and by about 0.3 e at most, in perchlorates, where our DFT code's match a calculation with all the electrons."}, "notes": ["A Bader charge is not an oxidation state: in a salt it's usually smaller, and in an alloy it also counts how the atoms share the space.", "Our own script averages the atoms' charges, and gives any maximum of the density on a bond between two like atoms of a non-metal or metalloid to those atoms.", "The values leave out spin–orbit coupling.", "The remaining notes are on the crystal's structure and ground state.", "Nearly all the compounds of Fr from which the hull is built are copies of like elements' compounds, so a missing competing phase is likelier than usual.", "r²SCAN can choose the wrong magnetic order, or give one to a crystal that really has none."], "caution": "The crystal's structure or ground state is in some doubt; see the notes after the results.", "structure": {"cell": {"a": 7.368, "c": 9.295}, "sites": [["Fr", "2a", 0, 0, 0], ["Fr", "4d", 0, 0.5, 0.25], ["Te", "2b", 0, 0, 0.5], ["F", "8i", 0.118, 0.118, 0.3165], ["F", "8i", 0.1903, 0.1903, 0.5643]], "relaxed_in": "r²SCAN", "starting_structure": "a guess, made by putting other elements into another crystal's structure, with its cell estimated from like compounds, by learned potentials and a fit to DFT's volumes"}, "values": {"mean_charges_e": {"Fr": 0.94, "Te": 3.15, "F": -0.75}, "mean_basin_volumes_Å3": {"Fr": 40.8, "Te": 9.8, "F": 15.0}}, "ground_state": {"method": "r²SCAN", "program": "our DFT code", "energy_above_hull_meV_per_atom": 14, "magnetic_order": "antiferromagnetic"}, "notes_on_the_results": {"notes": ["The remaining notes are on the crystal's structure and ground state.", "In r²SCAN, a gap as narrow as this crystal's is often half the real one, or less.", "By the formula's charges, its Te has a partly filled s shell, so in the real crystal those ions may split into two valences, and have no moments. In our tests the lowest forms of BaBiO₃, SrBiO₃ and BiO₂ had two Bi sites and no moments."]}, "run_times": {"this_property": ["Our DFT code, r²SCAN single point with Bader charges (24 atoms, 192 k-points, spin-polarised): 3.0 min on 16 vCPUs (Intel Xeon)."]}}